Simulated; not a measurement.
{"formula": "LaY3Ag4", "space_group": "P4/mmm", "property": "Bader charges", "method": {"name": "r²SCAN, with Bader's analysis of the density", "program": "our DFT code", "known_error": "In our tests on over 100 crystals, our DFT code's and VASP's mean charges of an element differed by 0.01 e in the median, and by about 0.3 e at most, in perchlorates, where our DFT code's match a calculation with all the electrons."}, "notes": ["Sites are numbered by element in the order of the structure's list, and are given only where an element's atoms differ by 0.05 e or more.", "A Bader charge is not an oxidation state: in a salt it's usually smaller, and in an alloy it also counts how the atoms share the space.", "Our own script averages the atoms' charges, and gives any maximum of the density on a bond between two like atoms of a non-metal or metalloid to those atoms.", "Electrons between the atoms, as in an electride, count as an atom's unless the density has a maximum there."], "caution": "The crystal's structure or ground state is in some doubt; see the notes after the results.", "values": {"mean_charges_e": {"La": 1.24, "Y": 1.6, "Ag": -1.51}, "charges_of_unlike_sites_e": {"Ag1": -1.44, "Ag2": -1.58}, "mean_basin_volumes_Å3": {"La": 25.1, "Y": 17.2, "Ag": 30.3}}, "structure": {"cell": {"a": 3.655, "c": 14.809}, "sites": [["La", "1a", 0, 0, 0], ["Y", "1b", 0, 0, 0.5], ["Y", "2g", 0, 0, 0.2571], ["Ag", "2h", 0.5, 0.5, 0.142], ["Ag", "2h", 0.5, 0.5, 0.3779]], "relaxed_in": "r²SCAN", "starting_structure": "a guess, made by putting other elements into another crystal's structure, and relaxing or resizing it with learned potentials"}, "ground_state": {"method": "r²SCAN", "program": "our DFT code", "energy_above_hull_meV_per_atom": 4, "magnetic_order": "ferromagnetic", "kind_of_order_is_decided_in_this_method": false}, "notes_on_the_results": {"notes": ["The remaining notes are on the crystal's structure and ground state.", "The magnetic order is undecided, since the lowest states are too close to rank with confidence. DFT often gives a metal weak moments that the real one lacks, so this one's may not be real."]}, "run_times": {"this_property": ["Our DFT code, r²SCAN single point with Bader charges (8 atoms, 484 k-points, spin-polarised): 91 s on 4 vCPUs (AMD EPYC)."]}}